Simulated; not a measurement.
{"series": "Adsorption of the hydrides of C, N, O and F on bare MgO(100)", "what_changes": "the element", "about": "These values are gathered from the members' own records, and the series may have further members that aren't given here. A pair of members is compared in the methods that have both. The methods disagree on it if two put it in opposite orders, each by more than any stated margin, and it's otherwise too close to tell if one is within that margin. Signs are counted likewise. A percentage is null where the mean size is within the margin. Agreement between methods doesn't show that they're right.", "quantities": [{"quantity": "adsorption energy, in eV", "methods_and_checks": ["Plane-wave PAW DFT, with one adsorbate in a periodic slab's cell. A learned potential proposed the poses, r²SCAN+rVV10 relaxed the best, and the other functionals took its lowest structure, which they relaxed again on metals and left as it was elsewhere, so another form may be lower in them. Each value is for the lowest structure found in which the adsorbate stays whole, counted from the clean slab and the free adsorbate, and is negative for binding. A member that reacted in every start, or in effect in its lowest structure, is missing. Reactions weren't searched for and no barrier was calculated, so a member with no remark on a lower product may be only metastable too. Members can also differ in their cell, as each one's coverage shows, and unlike surfaces in their slab's thickness and in how fully they're ended."], "members": [{"member": "CH4", "note": "0.7 per nm²; no bond to the surface", "r²SCAN+rVV10": -0.18, "rev-vdW-DF2": -0.12, "RPBE-D3": -0.23, "HSE06-D3": -0.24, "ωB97M-V": -0.18}, {"member": "NH3", "note": "0.7 per nm²; N bonded to the surface's Mg at 2.23 Å", "r²SCAN+rVV10": -0.67, "rev-vdW-DF2": -0.57, "RPBE-D3": -0.62, "HSE06-D3": -0.68, "ωB97M-V": -0.65}, {"member": "H2O", "note": "0.7 per nm²; O bonded to the surface's Mg at 2.19 Å, hydrogen-bonded", "r²SCAN+rVV10": -0.65, "rev-vdW-DF2": -0.53, "RPBE-D3": -0.56, "HSE06-D3": -0.64, "ωB97M-V": -0.58}], "agreement": {"margin": 0.05, "all methods": {"on_each_member's_sign": {"agree": 3, "disagree": 0}, "on_each_pair's_order": {"agree": 2, "disagree": 0, "too_close_to_tell": 1}}, "rev-vdW-DF2 against r²SCAN+rVV10": {"on_each_member's_sign": {"agree": 3, "disagree": 0}, "on_each_pair's_order": {"agree": 2, "disagree": 0, "too_close_to_tell": 1}, "mean_difference": 0.0933, "mean_absolute_difference_as_percent_of_the_mean_size": 18.7, "mean_absolute_difference_in_changes_between_members_as_percent_of_their_mean_size": 12.2}, "RPBE-D3 against r²SCAN+rVV10": {"on_each_member's_sign": {"agree": 3, "disagree": 0}, "on_each_pair's_order": {"agree": 2, "disagree": 0, "too_close_to_tell": 1}, "mean_difference": 0.03, "mean_absolute_difference_as_percent_of_the_mean_size": 12.7, "mean_absolute_difference_in_changes_between_members_as_percent_of_their_mean_size": 28.6}, "HSE06-D3 against r²SCAN+rVV10": {"on_each_member's_sign": {"agree": 3, "disagree": 0}, "on_each_pair's_order": {"agree": 2, "disagree": 0, "too_close_to_tell": 1}, "mean_difference": -0.02, "mean_absolute_difference_as_percent_of_the_mean_size": 5.3, "mean_absolute_difference_in_changes_between_members_as_percent_of_their_mean_size": 14.3}, "ωB97M-V against r²SCAN+rVV10": {"on_each_member's_sign": {"agree": 3, "disagree": 0}, "on_each_pair's_order": {"agree": 2, "disagree": 0, "too_close_to_tell": 1}, "mean_difference": 0.03, "mean_absolute_difference_as_percent_of_the_mean_size": 6.0, "mean_absolute_difference_in_changes_between_members_as_percent_of_their_mean_size": 14.3}}}]}